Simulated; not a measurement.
{"formula": "Sc2Pt2Ga", "space_group": "Immm", "property": "plasma frequency and Fermi velocity", "method": {"name": "r²SCAN", "program": "The DFT code and BoltzTraP2 26.3.1", "known_error": "In our tests on 28 metals, its plasma frequencies missed the measured ones by 13% in the median and were mostly too high, most of all in the magnets Fe and FeSn, at 1.7 and 2.6 times the measured."}, "notes": ["BoltzTraP2 interpolated the bands from 2547 irreducible k-points. The sums over the Fermi surface are at 300 K, without spin–orbit coupling. The plasma frequency is Drude's, unscreened. All electrons are taken to have one mean free path λ, which isn't calculated. Correlations that make electrons heavier are left out."], "structure": {"cell": {"a": 4.255, "b": 5.489, "c": 7.773}, "sites": [["Sc", "4i", 0, 0, 0.3024], ["Pt", "4g", 0, 0.2618, 0], ["Ga", "2b", 0, 0.5, 0.5]], "relaxed_in": "r²SCAN", "starting_structure": "a guess, made by putting other elements into a known structure and scaling its cell"}, "values": {"plasma_frequency_eV": 4.25, "rms_fermi_velocity_1e5_m_per_s": 4.96, "resistivity_times_mean_free_path_1e-16_ohm_m2": 15.2, "lowest_plasma_frequency_eV": 2.41, "highest_plasma_frequency_eV": 5.58, "resistivity_times_mean_free_path_along_best_axis_1e-16_ohm_m2": 10.3, "resistivity_times_mean_free_path_along_worst_axis_1e-16_ohm_m2": 39.7}, "ground_state": {"method": "r²SCAN", "program": "dft", "energy_above_hull_meV_per_atom": 72, "magnetic_order": "none"}, "notes_on_the_results": {"notes": ["The plasma frequency is 5.58 eV along a, 4.15 along c and 2.41 along b, with a root mean square of 4.25. On their own k-mesh, these sums have 0.51 states per eV and atom at the Fermi level.", "The resistivity times λ is 10.3 × 10⁻¹⁶ Ω m² along a, 13.3 along c and 39.7 along b, with a harmonic mean of 15.2."]}, "run_times": {"this_property": ["r²SCAN single point with band energies, 5 runs (5 atoms, 576 k-points): from 13 s (bands at 152 k-points) to 21 s (bands at 320 k-points) on 4 vCPUs (AMD EPYC), summing to 87 s.", "r²SCAN single point with band energies, 3 runs (5 atoms, 576 k-points): from 10 s (bands at 1,024 k-points) to 11 s (bands at 1,273 k-points) on 16 vCPUs (AMD EPYC), summing to 32 s.", "BoltzTraP2, band interpolation and Boltzmann transport, 4 runs (5 atoms, 4 bands): from 7 s (152 irreducible k-points) to 50 s (2,547 irreducible k-points) on 4 vCPUs (AMD EPYC), summing to 75 s.", "Together these used 19 vCPU-minutes."]}}